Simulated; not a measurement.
{"formula": "Y3Sc3IrGe2", "space_group": "Amm2", "property": "plasma frequency and Fermi velocity", "method": {"name": "r²SCAN", "program": "The DFT code and BoltzTraP2 26.3.1", "known_error": "In our tests on 28 metals, its plasma frequencies missed the measured ones by 13% in the median and were mostly too high, most of all in the magnets Fe and FeSn, at 1.7 and 2.6 times the measured."}, "notes": ["BoltzTraP2 interpolated the bands from 600 irreducible k-points. The sums over the Fermi surface are at 300 K, without spin–orbit coupling. The plasma frequency is Drude's, unscreened. All electrons are taken to have one mean free path λ, which isn't calculated. Correlations that make electrons heavier are left out.", "These are the figures of the magnetic order that is given, and can change much with that order."], "caution": "The crystal's structure or ground state is in some doubt; see the notes after the results.", "structure": {"cell": {"a": 4.192, "b": 13.043, "c": 7.524}, "sites": [["Y", "2a", 0, 0, 0], ["Y", "4d", 0, 0.2059, 0.3819], ["Sc", "2b", 0.5, 0, 0.3544], ["Sc", "4e", 0.5, 0.1222, 0.7039], ["Ir", "2a", 0, 0, 0.6028], ["Ge", "4e", 0.5, 0.1648, 0.087]], "relaxed_in": "r²SCAN", "starting_structure": "a guess, made by putting other elements into another crystal's structure, and relaxing or resizing it with learned potentials"}, "values": {"plasma_frequency_eV": 1.29, "rms_fermi_velocity_1e5_m_per_s": 1.73, "resistivity_times_mean_free_path_1e-16_ohm_m2": 54.0, "lowest_plasma_frequency_eV": 0.61, "highest_plasma_frequency_eV": 1.89, "resistivity_times_mean_free_path_along_best_axis_1e-16_ohm_m2": 26.9, "resistivity_times_mean_free_path_along_worst_axis_1e-16_ohm_m2": 184}, "ground_state": {"method": "r²SCAN", "program": "dft", "energy_above_hull_meV_per_atom": 0, "magnetic_order": "antiferromagnetic"}, "notes_on_the_results": {"notes": ["The plasma frequency is 1.89 eV along a, 1.03 along c and 0.61 along b, with a root mean square of 1.29. On their own k-mesh, these sums have 0.49 states per eV and atom at the Fermi level.", "The resistivity times λ is 26.9 × 10⁻¹⁶ Ω m² along a, 77.2 along c and 184 along b, with a harmonic mean of 54.0.", "The remaining notes are on the crystal's structure and ground state.", "The crystal's relaxation began in space group P-62m with 9 atoms in the primitive cell, and didn't keep that symmetry.", "Only some starts reach its moments, and DFT often gives such a metal moments that the real one lacks, so this one's may not be real."]}, "run_times": {"this_property": ["r²SCAN single point with band energies, 8 runs (18 atoms, 288 k-points, spin-polarised): from 2.2 min (bands at 42 k-points) to 4.2 min (bands at 320 k-points) on 16 vCPUs (AMD EPYC), summing to 27 min.", "BoltzTraP2, band interpolation and Boltzmann transport, 4 runs (18 atoms, 16 bands): from 3 s (100 irreducible k-points) to 8 s (600 irreducible k-points) on 4 vCPUs (AMD EPYC), summing to 19 s.", "Together these used 7.3 vCPU-hours."]}}